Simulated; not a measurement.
{"formula": "Y3Co8", "space_group": "Im-3m", "property": "magnetic ground state among collinear orders", "method": {"name": "r²SCAN", "program": "dft", "known_error": "On metals of V to Ni other than oxides and halides in our tests, it told rightly whether a magnet has a net moment or is an antiferromagnet in 82 of 96, made strong magnets' net moments 14% too large on average, and gave moments to 13 of 22 that have no magnetic order. Its competing phases and elements may have used any of our builds. Put on one zero, their energies agreed within 0.13 meV per atom in nine of ten, but about one magnetic run in fifty ended in another state."}, "notes": ["The moments are spins alone, and a site's is that within a sphere whose radius is about 0.4 of its atom's shortest bond.", "A label such as Co1 counts that element's sites, in the structure's order.", "Moments that are too large can reverse the polarisation's sign, as they do in iron.", "In our tests r²SCAN made most magnetic metals' net moments too large, a few by over half. A weak moment can be several times too large, and even a large one may not be real."], "caution": "Some of these results are doubtful; see the notes after them.", "structure": {"cell": {"a": 8.774}, "sites": [["Y", "12e", 0.2841, 0, 0], ["Co", "8c", 0.25, 0.25, 0.25], ["Co", "24h", 0, 0.3342, 0.3342]], "relaxed_in": "r²SCAN", "starting_structure": "a guess, made by putting other elements into another crystal's structure, and relaxing or resizing it with learned potentials"}, "values": {"magnetic_order": "ferromagnetic", "kind_of_order_is_decided_in_this_method": true, "net_moment_μB_per_formula_unit": 11.86, "magnetisation_T": 0.82, "site_moments_μB": {"Y": -0.2, "Co1": 1.98, "Co2": 1.76}, "spin_polarisation_at_fermi_level_percent": -28, "list_of_orders": [{"order": "parallel spins", "energy_meV_per_magnetic_atom": 0}, {"order": "spins opposed in 1/4 of the Co1–Co2 pairs at 2.43 Å, none of the Co2–Co2 pairs at 2.53 Å and half of the Co1–Co1 pairs at 4.39 Å", "energy_meV_per_magnetic_atom": 61}, {"order": "spins opposed in 1/4 of the Co1–Co2 pairs at 2.43 Å, half of the Co2–Co2 pairs at 2.53 Å and half of the Co1–Co1 pairs at 4.39 Å", "energy_meV_per_magnetic_atom": 215}, {"order": "spins opposed in all of the Co1–Co2 pairs at 2.43 Å, none of the Co2–Co2 pairs at 2.53 Å and none of the Co1–Co1 pairs at 4.39 Å (1.2 to 1.5 μB on Co)", "energy_meV_per_magnetic_atom": 233}]}, "ground_state": {"method": "r²SCAN", "program": "dft", "energy_above_hull_meV_per_atom": 0}, "notes_on_the_results": {"notes": ["By their coarse meshes of k-points, the list's energies can be several meV off.", "The polarisation is averaged over about 0.1 eV, and is negative since it favours the minority spin.", "This is the lowest state found from ten collinear starts. The list's distances and energies, per Co, are from rougher runs with fewer k-points, on the structure relaxed from parallel spins. The list leaves out further states, from +264 up."]}}